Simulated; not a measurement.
{"formula": "Ti2Ir3Sn2", "space_group": "R3m", "property": "magnetic ordering temperature, exchange couplings and magnons", "method": {"name": "r²SCAN linear response, with a classical Monte Carlo", "program": "The DFT code and UppASD 6.0.2"}, "notes": ["The spins are turned slightly, with all the electrons free to relax, and the energy is mapped on E = −Σ J e·e over pairs of unit vectors, so a positive J favours parallel spins.", "The Curie–Weiss temperature is much rougher than an ordering temperature, and can have the wrong sign where couplings compete.", "A coupling's neighbours are the number of such pairs that an atom of its first site has, on average.", "An element's sites are numbered as they come in the structure.", "The values leave out spin–orbit coupling.", "The remaining notes are on the crystal's structure and ground state.", "The magnetic orders were compared without spin–orbit coupling, which is strong on Ir, and can change which is lowest."], "caution": "Some of these results are doubtful; see the notes after them.", "values": {"curie_temperature_K": 121, "mean_field_temperature_K": 141, "curie_weiss_temperature_K": 132, "model_keeps_the_order": true, "magnon_bandwidth_meV": 226, "spin_wave_stiffness_meV_Å2": 907, "exchange_stiffness_pJ_per_m": 3.0, "mean_spins_with_what_they_induce_μB": {"Ti1": 0.32, "Ir3": 0.68}, "chief_couplings": [{"pair": "Ti1–Ir3", "distance_Å": 2.81, "neighbours": 1, "J_meV": 8.7}, {"pair": "Ti1–Ir3", "distance_Å": 5.07, "neighbours": 3, "J_meV": 2.5}, {"pair": "Ti1–Ir3", "distance_Å": 5.23, "neighbours": 6, "J_meV": 0.9}, {"pair": "Ti1–Ir3", "distance_Å": 6.72, "neighbours": 3, "J_meV": 0.41}, {"pair": "Ir3–Ir3", "distance_Å": 4.41, "neighbours": 6, "J_meV": 1.0}, {"pair": "Ir3–Ir3", "distance_Å": 7.64, "neighbours": 6, "J_meV": 0.39}, {"pair": "Ir3–Ir3", "distance_Å": 7.64, "neighbours": 6, "J_meV": 0.2}, {"pair": "Ti1–Ti1", "distance_Å": 7.64, "neighbours": 6, "J_meV": 0.5}, {"pair": "Ti1–Ti1", "distance_Å": 7.64, "neighbours": 6, "J_meV": 0.0}]}, "structure": {"cell": {"a": 4.414, "c": 21.591}, "sites": [["Ti", "3a", 0, 0, 0], ["Ti", "3a", 0, 0, 0.4929], ["Ir", "3a", 0, 0, 0.1238], ["Ir", "3a", 0, 0, 0.6197], ["Ir", "3a", 0, 0, 0.8697], ["Sn", "3a", 0, 0, 0.2532], ["Sn", "3a", 0, 0, 0.742]], "relaxed_in": "r²SCAN", "starting_structure": "a guess, made by putting other elements into another crystal's structure, and relaxing or resizing it with learned potentials"}, "ground_state": {"method": "r²SCAN", "program": "dft", "energy_above_hull_meV_per_atom": 44, "magnetic_order": "ferromagnetic"}, "notes_on_the_results": {"notes": ["In this calculation it is a metal. The moments on Ti2 (0.14 μB) and Ir2 (0.10 μB) count as induced, and not as spins. Induced moments are by Hirshfeld's partitioning.", "All of one atom's couplings add up to: Ti1 +28.8, Ir3 +42.3 meV. The model fades them out between 12 and 24 Å, and each sum is of the faded ones, though the chief couplings are given whole.", "In the model this order is stable against every small turn, so no spiral, canting or other order lies lower.", "Moments this small change their size as they turn, which the model leaves out, so the temperatures may be wrong by a factor of two or more.", "The magnons are from linear spin-wave theory without anisotropy. Their stiffness is the geometric mean of three principal values that run from 790 to 1200 meV Å². The higher magnons would be broadened by the electrons' spin flips. The model holds these small moments at a fixed size, so its magnons may be far off.", "The response is on a k-mesh of 864 points, with a smearing of 0.1 eV.", "A metal's distant couplings converge slowly. In our test on 142 metals of up to 16 atoms, by the force theorem, a k-mesh 1.5 times as fine, with the couplings faded out by 36 Å, changed the mean-field temperature by a median 1%. It changed those stiffnesses and magnon speeds that we would give as values by a median 3%, and one in ten by over 14%, and it reversed the order's stability against small turns in 9 of the metals.", "The remaining notes are on the crystal's structure and ground state.", "DFT often gives a metal weak moments that the real one lacks, so this one's may not be real."]}, "run_times": {"this_property": ["r²SCAN single point (7 atoms, 108 k-points, spin-polarised, light settings): 10 s on 4 vCPUs (AMD EPYC).", "r²SCAN single point with exchange couplings (7 atoms, 864 k-points, spin-polarised): 14 min on 8 vCPUs (Intel Xeon).", "UppASD, classical Heisenberg Monte Carlo temperature scan with the model's ground state and spin waves (2 spins and 964 couplings per cell, supercells of some thousands of spins): 5.2 min on 2 vCPUs (AMD EPYC).", "Together these used 2.1 vCPU-hours."]}}